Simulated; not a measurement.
{"formula": "Y3Mg2Ni2", "space_group": "Cmmm", "property": "Bader charges", "method": {"name": "r²SCAN, with Bader's analysis of the density", "program": "our DFT code", "known_error": "In our tests on over 100 crystals, our DFT code's and VASP's mean charges of an element differed by 0.01 e in the median, and by about 0.3 e at most, in perchlorates, where our DFT code's match a calculation with all the electrons."}, "notes": ["Sites are numbered by element in the order of the structure's list, and are given only where an element's atoms differ by 0.05 e or more.", "A Bader charge is not an oxidation state: in a salt it's usually smaller, and in an alloy it also counts how the atoms share the space.", "Our own script averages the atoms' charges, and gives any maximum of the density on a bond between two like atoms of a non-metal or metalloid to those atoms.", "Electrons between the atoms, as in an electride, count as an atom's unless the density has a maximum there."], "caution": "The crystal's structure or ground state is in some doubt; see the notes after the results.", "values": {"mean_charges_e": {"Y": 1.28, "Mg": -0.37, "Ni": -1.55}, "charges_of_unlike_sites_e": {"Y1": 0.91, "Y2": 1.47}, "mean_basin_volumes_Å3": {"Y": 20.1, "Mg": 26.5, "Ni": 23.4}}, "structure": {"cell": {"a": 3.856, "b": 22.291, "c": 3.727}, "sites": [["Y", "2a", 0, 0, 0], ["Y", "4i", 0, 0.1785, 0], ["Mg", "4j", 0, 0.4109, 0.5], ["Ni", "4j", 0, 0.2807, 0.5]], "relaxed_in": "r²SCAN", "starting_structure": "a guess, made by putting other elements into another crystal's structure, and relaxing or resizing it with learned potentials"}, "ground_state": {"method": "r²SCAN", "program": "our DFT code", "energy_above_hull_meV_per_atom": 1, "magnetic_order": "antiferromagnetic", "kind_of_order_is_decided_in_this_method": false}, "notes_on_the_results": {"notes": ["The remaining notes are on the crystal's structure and ground state.", "The magnetic order is undecided, since the lowest states are too close to rank with confidence. DFT often gives a metal weak moments that the real one lacks, so this one's may not be real."]}, "run_times": {"this_property": ["Our DFT code, r²SCAN single point with Bader charges, 2 runs (14 atoms, 320 k-points, spin-polarised): 52 s to 2.1 min each on 16 vCPUs (AMD EPYC)."]}}